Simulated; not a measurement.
{"formula": "Zr4PtGa", "space_group": "P4/mcc", "property": "Bader charges", "method": {"name": "r²SCAN, with Bader's analysis of the density", "program": "our DFT code", "known_error": "In our tests on over 100 crystals, our DFT code's and VASP's mean charges of an element differed by 0.01 e in the median, and by about 0.3 e at most, in perchlorates, where our DFT code's match a calculation with all the electrons."}, "notes": ["A Bader charge is not an oxidation state: in a salt it's usually smaller, and in an alloy it also counts how the atoms share the space.", "Our own script averages the atoms' charges, and gives any maximum of the density on a bond between two like atoms of a non-metal or metalloid to those atoms.", "Electrons between the atoms, as in an electride, count as an atom's unless the density has a maximum there.", "The values leave out spin–orbit coupling."], "caution": "The crystal's structure or ground state is in some doubt; see the notes after the results.", "values": {"mean_charges_e": {"Zr": 0.87, "Pt": -1.89, "Ga": -1.57}, "mean_basin_volumes_Å3": {"Zr": 18.9, "Pt": 24.3, "Ga": 22.4}}, "structure": {"cell": {"a": 6.704, "c": 5.448}, "sites": [["Zr", "8m", 0.1567, 0.3409, 0], ["Pt", "2a", 0, 0, 0.25], ["Ga", "2c", 0.5, 0.5, 0.25]], "relaxed_in": "r²SCAN", "starting_structure": "a guess, made by putting other elements into a known structure and scaling its cell"}, "ground_state": {"method": "r²SCAN", "program": "our DFT code", "energy_above_hull_meV_per_atom": 15, "magnetic_order": "antiferromagnetic"}, "notes_on_the_results": {"notes": ["The remaining notes are on the crystal's structure and ground state.", "Each spin is spread over several atoms or lies between them. The spin density's absolute value adds up to 0.82 μB per formula unit, and the moments within atomic spheres, without their signs, to 0.38. The state that counts as parallel spins has a net moment of 0.39 μB per formula unit. DFT often gives a metal weak moments that the real one lacks, so this one's may not be real.", "A further run with spin–orbit coupling ended with markedly other moments than the ground state's, which may or may not be the coupling's doing."]}, "run_times": {"this_property": ["Our DFT code, r²SCAN single point with Bader charges (24 atoms, 180 k-points, spin-polarised): 11 min on 4 vCPUs (Intel Xeon)."]}}